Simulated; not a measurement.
{"formula": "NaCu2AsS4", "space_group": "I-42m", "property": "effective masses", "method": {"name": "r²SCAN without spin–orbit coupling or phonons, as the bare bands' conductivity masses, averaged over each edge's carriers at 300 K", "program": "The DFT code and BoltzTraP2 26.3.1"}, "notes": ["A carrier's mass is the harmonic mean over directions.", "The distance to the next band is the least at one k-point, among the states within 0.1 eV of the edge.", "A density-of-states mass gives the effective density of states at 300 K, and can lie under the conductivity mass where a band isn't parabolic.", "Coordinates of k are in the reciprocal axes of the conventional cell.", "The remaining notes are on the crystal's structure and ground state.", "r²SCAN puts Cu's and Ag's filled d levels too high, so such a compound's gap is typically 0.6 to 1.1 eV too narrow, and can close."], "caution": "Some of these results are doubtful; see the notes after them.", "structure": {"cell": {"a": 5.801, "c": 9.525}, "sites": [["Na", "2a", 0, 0, 0], ["Cu", "4d", 0, 0.5, 0.25], ["As", "2b", 0, 0, 0.5], ["S", "8i", 0.2147, 0.2147, 0.3597]], "relaxed_in": "r²SCAN", "starting_structure": "a guess, made by putting other elements into a known structure and scaling its cell"}, "values": {"electron_mass_mₑ": 0.61, "electron_masses_by_direction_mₑ": {"in the ab plane": 0.67, "along c": 0.52}, "electron_density_of_states_mass_mₑ": 0.51, "effective_density_of_conduction_states_at_300_K_per_cm3": 9.2e+18, "conduction_bottom_at": "Γ", "distance_to_the_next_conduction_band_eV": 1.29, "hole_mass_mₑ": 0.92, "hole_masses_by_direction_mₑ": {"in the ab plane": 1.1, "along c": 0.69}, "hole_density_of_states_mass_mₑ": 1.5, "effective_density_of_valence_states_at_300_K_per_cm3": 4.6e+19, "valence_top_at": "zone-boundary point k = (0.5, 0.5, 0)", "distance_to_the_next_valence_band_eV": 0.16}, "ground_state": {"method": "r²SCAN", "program": "dft", "energy_above_hull_meV_per_atom": 41, "magnetic_order": "none"}, "notes_on_the_results": {"notes": ["The gap of these bands, 1.03 eV, is well under HSE06's with spin–orbit coupling, 1.96, so their edges may be other states than the real ones, or have other shapes."], "on_the_method": {"known_error": "These bands' gap is far from HSE06's, which our tests don't cover, and a light band's mass can then be off by a factor of two or more."}}, "run_times": {"this_property": ["r²SCAN single point with band energies, 2 runs (8 atoms, 75 k-points): 16 s (bands at 44 k-points) and 18 s (bands at 40 k-points) on 4 vCPUs (Intel Xeon).", "r²SCAN single point with band energies, 4 runs (8 atoms, 75 k-points): from 12 s (bands at 219 k-points) to 23 s (bands at 225 k-points) on 16 vCPUs (Intel Xeon), summing to 69 s.", "BoltzTraP2, band interpolation and Boltzmann transport (8 atoms, 4 bands, 500 irreducible k-points): 16 s on 4 vCPUs (AMD EPYC).", "Together these used 22 vCPU-minutes."]}}